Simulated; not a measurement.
{"series": "The ideal strength of B2 crystals in shear on (1 1 0) along [0 0 1]", "what_changes": "the crystal", "about": "These values are gathered from the members' own records, and the series may have further members that aren't given here. A pair of members is compared in the methods that have both. The methods disagree on it if two put it in opposite orders, each by more than any stated margin, and it's otherwise too close to tell if one is within that margin. Signs are counted likewise. A percentage is null where the mean size is within the margin. Agreement between methods doesn't show that they're right.", "quantities": [{"quantity": "the peak stress, in GPa", "methods_and_checks": ["The ideal strength is the first peak of the true stress against the engineering strain, along a path that keeps the cell's periodicity and the symmetry that the load leaves. It is an upper bound for a crystal with no defects, and real ones usually fail far below it. Each functional followed its own path in VASP 6.6.1 (a patched build). On the cases calculated so far, the main method missed its check against published measurements, most of them taken from abstracts or at second hand: a crystal's lowest limit in shear differed from the stress at an indenter's first pop-in by 38% (1.9 GPa) at the median of 22 crystals, and was the higher in 12, and the order was right in 83% of the pairs whose measurements differ by over 30%."], "members": [{"member": "B2 FeAl", "note": "In r²SCAN the path becomes unstable at about 14.3% strain and 19.5 GPa, which is 81% of its highest stress, by a soft phonon at q = (0, 0.5, 0.5). Beyond that the crystal would leave this path. It may fail there, or turn into a less symmetric form that carries more, which wasn't followed. r²SCAN gives the unstrained FeAl moments of up to 0.84 μB, which lower it by 41 meV an atom. It isn't a ferromagnet, so that was taken as the functional's error, and its own atoms were given no moments. At the highest stress, r²SCAN has a state with moments of up to 2.16 μB that is 172.7 meV an atom lower. On the same structure its stress is about 13.6 GPa, against 24.1 without spin.", "r2SCAN": 24.1, "PBEsol": 23.0, "RPBE": 20.1}, {"member": "B2 CoAl", "note": "At the highest stress, r²SCAN has a state with moments of up to 0.49 μB that is 14.9 meV an atom lower. On the same structure its stress is about 23.9 GPa, against 26.2 without spin. That order isn't included.", "r2SCAN": 26.2, "PBEsol": 22.8, "RPBE": 20.2}, {"member": "B2 CoFe", "note": "In PBEsol the path becomes unstable at about 18.2% strain and 19.3 GPa, which is 93% of its highest stress, by a soft phonon at q = (0.5, 0.5, 0). Beyond that the crystal would leave this path. It may fail there, or turn into a less symmetric form that carries more, which wasn't followed.", "PBEsol": 20.7, "r2SCAN": 21.5, "RPBE": 17.5}, {"member": "B2 NiAl", "note": "In r²SCAN the path becomes unstable at about 18.9% strain and 17.9 GPa, which is 96% of its highest stress, by a soft phonon at q = (0.5, 0.5, 0). Beyond that the crystal would leave this path. It may fail there, or turn into a less symmetric form that carries more, which wasn't followed.", "r2SCAN": 18.7, "PBEsol": 17.0, "RPBE": 14.7}, {"member": "B2 CuBe", "note": "In r²SCAN the path becomes unstable at about 13.1% strain and 14.8 GPa, which is 80% of its highest stress, by a soft phonon at q = (0.5, 0.5, 0). Beyond that the crystal would leave this path. It may fail there, or turn into a less symmetric form that carries more, which wasn't followed.", "r2SCAN": 18.5, "PBEsol": 18.0, "RPBE": 15.5}, {"member": "B2 CuZn", "note": "In r²SCAN the path becomes unstable at about 4.6% strain and 4.4 GPa, which is 44% of its highest stress, by a soft phonon at q = (0.5, 0.5, 0). Beyond that the crystal would leave this path. It may fail there, or turn into a less symmetric form that carries more, which wasn't followed.", "r2SCAN": 10.1, "PBEsol": 9.72, "RPBE": 7.51}, {"member": "B2 CuPd", "note": "In r²SCAN the path becomes unstable at about 9.3% strain and 7.62 GPa, which is 72% of its highest stress, by a soft phonon at q = (0.5, 0.5, 0). Beyond that the crystal would leave this path. It may fail there, or turn into a less symmetric form that carries more, which wasn't followed.", "r2SCAN": 10.6, "PBEsol": 11.7, "RPBE": 9.06}, {"member": "B2 RuAl", "note": "In r²SCAN the path becomes unstable at about 18.3% strain and 17.9 GPa, which is 96% of its highest stress, by a soft phonon at q = (0, 0.5, 0.5). Beyond that the crystal would leave this path. It may fail there, or turn into a less symmetric form that carries more, which wasn't followed. At the highest stress, r²SCAN has a state with moments of up to 0.23 μB that is 1.5 meV an atom lower. On the same structure its stress is about 18.7 GPa, against 18.7 without spin.", "r2SCAN": 18.7, "PBEsol": 18.6, "RPBE": 16.2}, {"member": "B2 RuSi", "note": "In r²SCAN the path becomes unstable at about 11.8% strain and 10.9 GPa, which is 64% of its highest stress, by a soft phonon at q = (0.5, 0.5, 0). Beyond that the crystal would leave this path. It may fail there, or turn into a less symmetric form that carries more, which wasn't followed.", "r2SCAN": 17.1, "PBEsol": 17.2, "RPBE": 14.4}, {"member": "B2 RuGa", "note": "In r²SCAN the path becomes unstable at very roughly 8.6% strain and 9.03 GPa, which is 82% of its highest stress, by a soft phonon at q = (0.5, 0.5, 0). The tests place it only between 7.87 and 10.9 GPa. Beyond that the crystal would leave this path. It may fail there, or turn into a less symmetric form that carries more, which wasn't followed. r²SCAN gave no further test of stability, so it's less certain than usual where the instability begins. Its run crashed, or ran out of time or memory. In RPBE the structure changes abruptly, or the stress dips, just past 12.2% strain and 8.47 GPa, so its highest stress may be another form's. The functionals peak at very different strains, so they may not fail in the same way. At the highest stress, r²SCAN has a state with moments of up to 0.27 μB that is 1.5 meV an atom lower. On the same structure its stress is about 10.7 GPa, against 11.0 without spin.", "r2SCAN": 11.0, "PBEsol": 11.6, "RPBE": 9.29}, {"member": "B2 RhAl", "note": "In r²SCAN the path becomes unstable at about 20.9% strain and 17.1 GPa, which is 95% of its highest stress, by a soft phonon at q = (0.5, 0.5, 0). Beyond that the crystal would leave this path. It may fail there, or turn into a less symmetric form that carries more, which wasn't followed.", "r2SCAN": 17.9, "PBEsol": 17.1, "RPBE": 14.5}], "agreement": {"margin": 0.2, "all methods": {"on_each_member's_sign": {"agree": 11, "disagree": 0}, "on_each_pair's_order": {"agree": 47, "disagree": 0, "too_close_to_tell": 8}}, "PBEsol against r2SCAN": {"on_each_member's_sign": {"agree": 11, "disagree": 0}, "on_each_pair's_order": {"agree": 47, "disagree": 0, "too_close_to_tell": 8}, "mean_difference": -0.635, "mean_absolute_difference_as_percent_of_the_mean_size": 5.4, "mean_absolute_difference_in_changes_between_members_as_percent_of_their_mean_size": 21.8}, "RPBE against r2SCAN": {"on_each_member's_sign": {"agree": 11, "disagree": 0}, "on_each_pair's_order": {"agree": 49, "disagree": 0, "too_close_to_tell": 6}, "mean_difference": -3.22, "mean_absolute_difference_as_percent_of_the_mean_size": 18.2, "mean_absolute_difference_in_changes_between_members_as_percent_of_their_mean_size": 23.2}}}, {"quantity": "the strain at the peak, in per cent", "methods_and_checks": ["The ideal strength is the first peak of the true stress against the engineering strain, along a path that keeps the cell's periodicity and the symmetry that the load leaves. It is an upper bound for a crystal with no defects, and real ones usually fail far below it. Each functional followed its own path in VASP 6.6.1 (a patched build). On the cases calculated so far, the main method missed its check against published measurements, most of them taken from abstracts or at second hand: a crystal's lowest limit in shear differed from the stress at an indenter's first pop-in by 38% (1.9 GPa) at the median of 22 crystals, and was the higher in 12, and the order was right in 83% of the pairs whose measurements differ by over 30%."], "members": [{"member": "B2 FeAl", "note": "In r²SCAN the path becomes unstable at about 14.3% strain and 19.5 GPa, which is 81% of its highest stress, by a soft phonon at q = (0, 0.5, 0.5). Beyond that the crystal would leave this path. It may fail there, or turn into a less symmetric form that carries more, which wasn't followed. r²SCAN gives the unstrained FeAl moments of up to 0.84 μB, which lower it by 41 meV an atom. It isn't a ferromagnet, so that was taken as the functional's error, and its own atoms were given no moments. At the highest stress, r²SCAN has a state with moments of up to 2.16 μB that is 172.7 meV an atom lower. On the same structure its stress is about 13.6 GPa, against 24.1 without spin.", "r2SCAN": 28.0, "PBEsol": 24.5, "RPBE": 24.5}, {"member": "B2 CoAl", "note": "At the highest stress, r²SCAN has a state with moments of up to 0.49 μB that is 14.9 meV an atom lower. On the same structure its stress is about 23.9 GPa, against 26.2 without spin. That order isn't included.", "r2SCAN": 28.0, "PBEsol": 28.0, "RPBE": 28.0}, {"member": "B2 CoFe", "note": "In PBEsol the path becomes unstable at about 18.2% strain and 19.3 GPa, which is 93% of its highest stress, by a soft phonon at q = (0.5, 0.5, 0). Beyond that the crystal would leave this path. It may fail there, or turn into a less symmetric form that carries more, which wasn't followed.", "PBEsol": 24.5, "r2SCAN": 24.5, "RPBE": 24.5}, {"member": "B2 NiAl", "note": "In r²SCAN the path becomes unstable at about 18.9% strain and 17.9 GPa, which is 96% of its highest stress, by a soft phonon at q = (0.5, 0.5, 0). Beyond that the crystal would leave this path. It may fail there, or turn into a less symmetric form that carries more, which wasn't followed.", "r2SCAN": 24.5, "PBEsol": 24.5, "RPBE": 24.5}, {"member": "B2 CuBe", "note": "In r²SCAN the path becomes unstable at about 13.1% strain and 14.8 GPa, which is 80% of its highest stress, by a soft phonon at q = (0.5, 0.5, 0). Beyond that the crystal would leave this path. It may fail there, or turn into a less symmetric form that carries more, which wasn't followed.", "r2SCAN": 24.5, "PBEsol": 24.5, "RPBE": 24.5}, {"member": "B2 CuZn", "note": "In r²SCAN the path becomes unstable at about 4.6% strain and 4.4 GPa, which is 44% of its highest stress, by a soft phonon at q = (0.5, 0.5, 0). Beyond that the crystal would leave this path. It may fail there, or turn into a less symmetric form that carries more, which wasn't followed.", "r2SCAN": 16.5, "PBEsol": 17.5, "RPBE": 15.8}, {"member": "B2 CuPd", "note": "In r²SCAN the path becomes unstable at about 9.3% strain and 7.62 GPa, which is 72% of its highest stress, by a soft phonon at q = (0.5, 0.5, 0). Beyond that the crystal would leave this path. It may fail there, or turn into a less symmetric form that carries more, which wasn't followed.", "r2SCAN": 19.3, "PBEsol": 21.0, "RPBE": 21.0}, {"member": "B2 RuAl", "note": "In r²SCAN the path becomes unstable at about 18.3% strain and 17.9 GPa, which is 96% of its highest stress, by a soft phonon at q = (0, 0.5, 0.5). Beyond that the crystal would leave this path. It may fail there, or turn into a less symmetric form that carries more, which wasn't followed. At the highest stress, r²SCAN has a state with moments of up to 0.23 μB that is 1.5 meV an atom lower. On the same structure its stress is about 18.7 GPa, against 18.7 without spin.", "r2SCAN": 24.5, "PBEsol": 22.8, "RPBE": 21.0}, {"member": "B2 RuSi", "note": "In r²SCAN the path becomes unstable at about 11.8% strain and 10.9 GPa, which is 64% of its highest stress, by a soft phonon at q = (0.5, 0.5, 0). Beyond that the crystal would leave this path. It may fail there, or turn into a less symmetric form that carries more, which wasn't followed.", "r2SCAN": 28.0, "PBEsol": 28.0, "RPBE": 28.0}, {"member": "B2 RuGa", "note": "In r²SCAN the path becomes unstable at very roughly 8.6% strain and 9.03 GPa, which is 82% of its highest stress, by a soft phonon at q = (0.5, 0.5, 0). The tests place it only between 7.87 and 10.9 GPa. Beyond that the crystal would leave this path. It may fail there, or turn into a less symmetric form that carries more, which wasn't followed. r²SCAN gave no further test of stability, so it's less certain than usual where the instability begins. Its run crashed, or ran out of time or memory. In RPBE the structure changes abruptly, or the stress dips, just past 12.2% strain and 8.47 GPa, so its highest stress may be another form's. The functionals peak at very different strains, so they may not fail in the same way. At the highest stress, r²SCAN has a state with moments of up to 0.27 μB that is 1.5 meV an atom lower. On the same structure its stress is about 10.7 GPa, against 11.0 without spin.", "r2SCAN": 12.9, "PBEsol": 24.5, "RPBE": 24.5}, {"member": "B2 RhAl", "note": "In r²SCAN the path becomes unstable at about 20.9% strain and 17.1 GPa, which is 95% of its highest stress, by a soft phonon at q = (0.5, 0.5, 0). Beyond that the crystal would leave this path. It may fail there, or turn into a less symmetric form that carries more, which wasn't followed.", "r2SCAN": 28.0, "PBEsol": 28.0, "RPBE": 28.0}], "agreement": {"margin": 2.0, "all methods": {"on_each_member's_sign": {"agree": 11, "disagree": 0}, "on_each_pair's_order": {"agree": 31, "disagree": 3, "too_close_to_tell": 21}}, "PBEsol against r2SCAN": {"on_each_member's_sign": {"agree": 11, "disagree": 0}, "on_each_pair's_order": {"agree": 31, "disagree": 2, "too_close_to_tell": 22}, "mean_difference": 0.827, "mean_absolute_difference_as_percent_of_the_mean_size": 7.5, "mean_absolute_difference_in_changes_between_members_as_percent_of_their_mean_size": 59.6}, "RPBE against r2SCAN": {"on_each_member's_sign": {"agree": 11, "disagree": 0}, "on_each_pair's_order": {"agree": 32, "disagree": 3, "too_close_to_tell": 20}, "mean_difference": 0.509, "mean_absolute_difference_as_percent_of_the_mean_size": 8.1, "mean_absolute_difference_in_changes_between_members_as_percent_of_their_mean_size": 63.6}}}]}